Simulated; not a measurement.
{"property": "nucleation of a metal on a surface: a small cluster, flat against heaped", "metal": "Bi", "atoms": 5, "substrate": "bare Si(100), with buckled dimers (p(2×2))", "series": ["Bi clusters on bare Si(100), with buckled dimers (p(2×2)), by the number of atoms", "Clusters of 5 atoms on bare Si(100), with buckled dimers (p(2×2)), by the metal", "Clusters of 5 Bi atoms, by the substrate"], "slab": "The slab was cut from the bulk crystal, with 7 atomic layers and an H-capped back. The lowest 2 layers and their H are held. Its cell has 72 atoms. The p(2×2) buckling stands in for the real face's closely related c(4×2).", "method": "Plane-wave PAW DFT, with a dipole correction, a 2×2 k-mesh shifted off Γ and 0.03 eV of Gaussian smearing, from which the energies are extrapolated to none. r²SCAN+rVV10 (cutoff 510 eV) chose the structures. PBEsol (510 eV) and rev-vdW-DF2 (510 eV) relaxed those again wherever they give a value, with no wider search. All are on r²SCAN+rVV10's lattice. In the DFT code each final energy had a search for lower electronic states with collinear spins, which doesn't try every magnetic order. There is no spin–orbit, zero-point or thermal term, and no vibrations were calculated. The free atom is in each method's lowest state, which needn't be the real atom's.", "search": "The learned potentials PET-MAD-S v1.6.0 and PET-OMat-S v1.0.0 (with D3) and a third one relaxed 470 random, grown and altered starts, and any that split or came within 4.3 Å of its periodic image was dropped. r²SCAN+rVV10 at 450 eV on a 1×1 k-mesh shifted off Γ began to relax 27 of their low structures, and went on with 6, of which 4 had the full settings. A potential also chose some of the relaxations' steps, but every structure here ends on DFT's own forces (at most 0.06 eV/Å, or 0.08 in the other relaxed methods). In PBEsol the lone adatom is a lower one, at another site or spin than the one that is printed, from a separate search for its diffusion in the same cell. The clusters had no such search, so that is left out of the agreement on the binding's sign.", "definitions": "A cluster is heaped if an atom sits on top of others, or stands over 1.2 Å above one and clearly further from the slab, so an upright one counts. Any other is called flat, and can be tilted, puckered or even three-dimensional. Either may be a saddle. One under which a bond of the slab has parted counts apart, as reacted. Reactions, alloying and defects weren't searched for. But for their difference, the energies are of the lower of flat and heaped, and a positive binding is a gain.", "known_errors": "This method missed our own marks against measurements. In r²SCAN+rVV10, dimers' binding on metals had a median error of 47% (0.09 eV; always guessing the measured median gives 34%), too strong in 6 of 14, with the right sign in 10 of 11 changes over 0.1 eV. Lone atoms' binding, nearly all on metals, had a median error of 26% (0.53 eV; always guessing the measured median gives 15%), too strong in 21 of 26, with the right sign in 48 of 62 changes over 0.1 eV. Whether the flat cluster of six is the lower gave the observed wetting in 50 of 59 pairs, and wrongly said 'wets' in 9 and 'does not wet' in 0, while guessing that metals alone are wetted gets 50. No nitride, silica or passivated face was among these. A search of twice the effort from another seed, on 25 random pairs of this sort, ended over 0.1 eV lower for 8 of 129 structures and as much higher for 1 (by at most 1.2 eV, or 11% of that one's binding against free atoms). It found 6 forms that the first hadn't, and missed 3. With a denser mesh (and a metal one layer thicker) or a wider sheet, the binding per atom of 12 clusters of four against free atoms moved by at most 0.09 eV (2%). Heaped less flat moved by at most 0.11 eV (10% of its mean size), but for one case whose new search missed the lowest heap, by 2.0 eV.", "doubts": ["Some of these results are doubtful; see the notes after them."], "energies_eV": {"heaped less flat, for the whole cluster (positive if flat is lower)": {"r²SCAN+rVV10": 0.88, "PBEsol": 0.83, "rev-vdW-DF2": 0.86}, "binding per atom, against lone adatoms": {"r²SCAN+rVV10": 0.46, "PBEsol": 0.45, "rev-vdW-DF2": 0.59}, "binding of the last atom, against a lone adatom": {"r²SCAN+rVV10": 0.2, "PBEsol": 0.13, "rev-vdW-DF2": 0.4}, "binding per atom, against free atoms": {"r²SCAN+rVV10": 3.18, "PBEsol": 3.44, "rev-vdW-DF2": 3.34}, "binding against two clusters, of 3 and 2 atoms": {"r²SCAN+rVV10": -0.7, "PBEsol": -0.71, "rev-vdW-DF2": -0.4}}, "agreement_on_the_sign": {"heaped less flat, for the whole cluster (positive if flat is lower)": "all 3 methods agree", "binding per atom, against lone adatoms": "all 2 methods agree"}, "structures_in_r²SCAN+rVV10": {"surface_cell_ang": [[10.87, 0.0], [0.0, 10.87]], "flat": {"shape": "planar", "raised_atoms": 0, "distances_between_neighbours_ang": [2.98, 3.11, 3.12, 3.85], "each_atom's_nearest_in_the_slab_ang": ["Si 2.76, Si 2.76", "Si 2.74, Si 2.85", "Si 2.72", "Si 2.71", "Si 2.77, Si 2.83"], "heights_over_the_clean_slab's_highest_atom_but_H_ang": [1.61, 1.75, 2.01, 2.36, 1.87], "largest_move_of_a_slab_atom_but_H_ang": 0.64, "atoms'_Hirshfeld_moments_muB": [0.7, 0.0, 0.0, 0.1, 0.0], "moment_of_the_cell_muB": 1.0, "highest_filled_and_lowest_empty_level_on_the_mesh_from_the_vacuum_eV": [-4.64, -3.91], "binding_within_the_cluster_lifted_off_and_frozen_eV": 5.06, "binding_of_that_frozen_cluster_to_the_slab_eV": 10.86, "distance_to_its_periodic_image_ang": 4.3, "atoms_from_its_middle_ang": ["Bi -4.21 4.23 -0.31", "Bi 3.51 -3.69 -0.17", "Bi 0.64 -2.51 0.09", "Bi 1.42 0.34 0.44", "Bi -1.37 1.63 -0.05"], "nearest_slab_atoms_ang": ["Si 1.81 0.86 -2.19", "Si -0.68 -1.90 -2.21", "Si 3.00 -5.44 -2.21", "Si -3.72 6.21 -2.16", "Si -6.16 3.73 -2.19", "Si 0.07 2.52 -2.24", "Si -2.31 -0.08 -2.09", "Si 5.41 -2.93 -2.16", "Si -4.52 4.57 -3.65"]}, "heaped": {"shape": "three-dimensional", "raised_atoms": 1, "distances_between_neighbours_ang": [3.02, 3.03, 3.05, 3.07, 3.11], "each_atom's_nearest_in_the_slab_ang": ["Si 2.65", "Si 2.77", "Si 2.67", "Si 4.08", "Si 2.70, Si 2.70"], "heights_over_the_clean_slab's_highest_atom_but_H_ang": [1.91, 2.36, 2.22, 3.4, 2.1], "largest_move_of_a_slab_atom_but_H_ang": 0.56, "bader_charge_e": 0.2, "atoms'_Hirshfeld_moments_muB": [0.0, 0.0, 0.0, 0.0, 0.0], "moment_of_the_cell_muB": 1.0, "highest_filled_and_lowest_empty_level_on_the_mesh_from_the_vacuum_eV": [-4.55, -3.76], "binding_within_the_cluster_lifted_off_and_frozen_eV": 7.3, "binding_of_that_frozen_cluster_to_the_slab_eV": 7.73, "distance_to_its_periodic_image_ang": 6.3, "atoms_from_its_middle_ang": ["Bi -1.17 1.79 -0.49", "Bi 1.75 2.45 -0.04", "Bi 2.27 -0.61 -0.18", "Bi -0.54 -0.75 1.01", "Bi -2.32 -2.88 -0.30"], "nearest_slab_atoms_ang": ["Si -0.39 0.73 -2.79", "Si 1.36 -0.90 -2.67", "Si -3.07 -2.03 -2.75", "Si -1.37 -3.67 -2.71", "Si 2.34 3.25 -2.62"]}}, "lone_adatom": {"binding_against_the_free_atom_eV": {"r²SCAN+rVV10": 2.73, "PBEsol": 2.99, "rev-vdW-DF2": 2.75}, "in_r²SCAN+rVV10": {"each_atom's_nearest_in_the_slab_ang": ["Si 2.66, Si 2.68"], "heights_over_the_clean_slab's_highest_atom_but_H_ang": [2.02], "largest_move_of_a_slab_atom_but_H_ang": 0.47, "bader_charge_e": 0.13, "atoms'_Hirshfeld_moments_muB": [0.8], "moment_of_the_cell_muB": 1.0, "highest_filled_and_lowest_empty_level_on_the_mesh_from_the_vacuum_eV": [-4.9, -4.37]}}, "free_atom's_unpaired_electrons": {"r²SCAN+rVV10": 3.0, "PBEsol": 3.0, "rev-vdW-DF2": 3.0, "HSE06+D3(BJ)": 3.0}, "clean_slab_in_r²SCAN+rVV10": {"band_edges_from_the_vacuum_on_a_2x2_mesh_through_Gamma_eV": [-5.36, -4.98]}, "other_runs": "Those of the lone adatom, the clean slab and the other references are in this pair's record of two atoms, and each smaller cluster's in its own.", "notes_on_the_results": {"doubts": ["The program questioned the state or energy of the lone adatom in HSE06+D3(BJ) (dispersion_reference_change), the flat cluster of 4 in HSE06+D3(BJ) (dispersion_reference_change), the heaped cluster of 4 in HSE06+D3(BJ) (dispersion_reference_change) and the clean slab in HSE06+D3(BJ) (dispersion_reference_change)."]}, "run_times": ["relaxations with a learned potential, and not DFT, 5 runs (77 atoms): 1 to 9 s each on one shared H100.", "search for a cluster's structures on the learned potential PET-MAD-S v1.6.0 (77 atoms): 284 s on 8 vCPUs (Intel Xeon).", "search for a cluster's structures on the learned potential PET-OMat-S v1.0.0 (77 atoms): 216 s on 8 vCPUs (Intel Xeon).", "r²SCAN+rVV10 points of a first look at a cluster, in the DFT code, 10 runs (77 atoms): 10 to 19 s each on one H100.", "r²SCAN+rVV10 points of a first look at a cluster (first steps chosen on PET-MAD-S v1.6.0, corrected to them), in the DFT code, 9 runs (77 atoms): 18 to 24 s each on one H100.", "r²SCAN+rVV10 points of a first look at a cluster (first steps chosen on PET-OMat-S v1.0.0, corrected to them), in the DFT code, 8 runs (77 atoms): 16 to 36 s each on one H100.", "r²SCAN+rVV10 points that relax a cluster, in the DFT code, 5 runs (77 atoms): 10 to 14 s each on one H100.", "r²SCAN+rVV10 points that relax a cluster, with the search for lower states, in the DFT code, 3 runs (77 atoms): 20 to 23 s each on one H100.", "r²SCAN+rVV10 points that relax a cluster, with the search for lower states (first steps chosen on PET-OMat-S v1.0.0, corrected to them), in the DFT code (77 atoms): 31 s on one H100.", "PBEsol points that relax a cluster, with the search for lower states, in the DFT code, 2 runs (77 atoms): 16 to 21 s each on one H100.", "rev-vdW-DF2 points that relax a cluster, with the search for lower states, in the DFT code, 2 runs (77 atoms): 16 to 21 s each on one H100.", "r²SCAN+rVV10 single points of a cluster lifted off its slab, with the search for lower states, in the DFT code, 2 runs (5 atoms): 16 to 22 s each on one H100."]}